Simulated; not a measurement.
{"series": "H at the grain boundaries of Al (fcc)", "what_changes": "the boundary", "about": "These values are gathered from the members' own records, and the series may have further members that aren't given here. A pair of members is compared in the methods that have both. The methods disagree on it if two put it in opposite orders, each by more than any stated margin, and it's otherwise too close to tell if one is within that margin. Signs are counted likewise. A percentage is null where the mean size is within the margin. Agreement between methods doesn't show that they're right.", "quantities": [{"quantity": "segregation energy, in eV: the guest's lowest form at the boundary less its lowest in the bulk, so negative where it's bound", "methods_and_checks": ["r²SCAN relaxations, from a learned potential's search, with the other methods as single points on those structures, scaled to their own lattices. They're at 0 K, with one guest in a small periodic cell. In our tests on 14 cases in metals, twice the area moved the lowest segregation energy by 0.04 eV on average (6% of the mean size, and at most 0.20 eV), and the change in the work of separation by 0.05 eV on average (5% of the mean size, and at most 0.39 eV). Harder searches on other potentials found a form over 0.05 eV lower, in the bulk or at the boundary, in none of 40 random cases, and on the faces in 1 of 40. This sort missed its lab check, of segregation energies in metals. Differences between guests' enthalpies in one metal were off by 0.43 eV, or 139% of their measured size. The median of three of our higher-energy boundaries stood for a polycrystal. Ours is the lowest site's energy at 0 K, while a measurement is made hot, and averages over many sites."], "members": [{"member": "Σ3 (111)[1-10] symmetric tilt boundary", "r²SCAN": -0.03, "PBEsol": -0.05, "RPBE": -0.03}, {"member": "Σ11 (113)[1-10] symmetric tilt boundary", "r²SCAN": -0.24, "PBEsol": -0.14, "RPBE": -0.17}, {"member": "Σ3 (112)[1-10] symmetric tilt boundary", "r²SCAN": -0.34, "PBEsol": -0.25, "RPBE": -0.26}, {"member": "Σ5 (310)[001] symmetric tilt boundary", "r²SCAN": -0.37, "PBEsol": -0.27, "RPBE": -0.28}, {"member": "Σ5 (210)[001] symmetric tilt boundary", "r²SCAN": -0.36, "PBEsol": -0.29, "RPBE": -0.29}], "agreement": {"margin": 0.05, "all methods": {"on_each_member's_sign": {"agree": 4, "disagree": 0, "too_close_to_tell": 1}, "on_each_pair's_order": {"agree": 7, "disagree": 0, "too_close_to_tell": 3}}, "PBEsol against r²SCAN": {"on_each_member's_sign": {"agree": 4, "disagree": 0, "too_close_to_tell": 1}, "on_each_pair's_order": {"agree": 7, "disagree": 0, "too_close_to_tell": 3}, "mean_difference": 0.068, "mean_absolute_difference_as_percent_of_the_mean_size": 28.4, "mean_absolute_difference_in_changes_between_members_as_percent_of_their_mean_size": 33.7}, "RPBE against r²SCAN": {"on_each_member's_sign": {"agree": 4, "disagree": 0, "too_close_to_tell": 1}, "on_each_pair's_order": {"agree": 7, "disagree": 0, "too_close_to_tell": 3}, "mean_difference": 0.062, "mean_absolute_difference_as_percent_of_the_mean_size": 23.1, "mean_absolute_difference_in_changes_between_members_as_percent_of_their_mean_size": 23.8}}}, {"quantity": "change in the ideal work of separation, in eV for each guest, when the boundary is parted into two free faces, with the guest in its lowest form on or just under either face", "methods_and_checks": ["r²SCAN relaxations, from a learned potential's search, with the other methods as single points on those structures, scaled to their own lattices. They're at 0 K, with one guest in a small periodic cell. In our tests on 14 cases in metals, twice the area moved the lowest segregation energy by 0.04 eV on average (6% of the mean size, and at most 0.20 eV), and the change in the work of separation by 0.05 eV on average (5% of the mean size, and at most 0.39 eV). Harder searches on other potentials found a form over 0.05 eV lower, in the bulk or at the boundary, in none of 40 random cases, and on the faces in 1 of 40. This sort passed its lab check, of the sign of a guest's effect on cohesion in metals. Most of those measurements are loose, and the size of the change is unchecked."], "members": [{"member": "Σ3 (111)[1-10] symmetric tilt boundary", "r²SCAN": -0.56, "PBEsol": -0.44, "RPBE": -0.48}, {"member": "Σ11 (113)[1-10] symmetric tilt boundary", "r²SCAN": -0.56, "PBEsol": -0.5, "RPBE": -0.56}, {"member": "Σ3 (112)[1-10] symmetric tilt boundary", "r²SCAN": -0.48, "PBEsol": -0.42, "RPBE": -0.48}, {"member": "Σ5 (310)[001] symmetric tilt boundary", "r²SCAN": -0.56, "PBEsol": -0.4, "RPBE": -0.57}, {"member": "Σ5 (210)[001] symmetric tilt boundary", "r²SCAN": -0.53, "PBEsol": -0.34, "RPBE": -0.52}], "agreement": {"margin": 0.05, "all methods": {"on_each_member's_sign": {"agree": 5, "disagree": 0}, "on_each_pair's_order": {"agree": 1, "disagree": 0, "too_close_to_tell": 9}}, "PBEsol against r²SCAN": {"on_each_member's_sign": {"agree": 5, "disagree": 0}, "on_each_pair's_order": {"agree": 1, "disagree": 0, "too_close_to_tell": 9}, "mean_difference": 0.118, "mean_absolute_difference_as_percent_of_the_mean_size": 21.9, "mean_absolute_difference_in_changes_between_members_as_percent_of_their_mean_size": null}, "RPBE against r²SCAN": {"on_each_member's_sign": {"agree": 5, "disagree": 0}, "on_each_pair's_order": {"agree": 2, "disagree": 0, "too_close_to_tell": 8}, "mean_difference": 0.016, "mean_absolute_difference_as_percent_of_the_mean_size": 3.7, "mean_absolute_difference_in_changes_between_members_as_percent_of_their_mean_size": null}}}]}